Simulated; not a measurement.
{"film": "amorphous InGaZnO₄ (cooled at 3 K/ps)", "defect": "an added O₂ molecule", "series": "O₂ molecules in amorphous InGaZnO₄ (cooled at 3 K/ps), from site to site", "method": "Plane-wave PAW DFT in our DFT code, at the one k-point (¼, ¼, ¼) and at the film's own fixed lattice. r²SCAN found the structures, with the middle of a smooth cutoff at 330 eV in the searches and then at 540 eV. HSE06, DD-PBE0 and HISS are single points at those structures, at 510 eV. DD-PBE0 has 1/ε∞ = 0.275 of exact exchange, by the film's calculated ε∞, and HISS is a double range-separated hybrid. An even number of electrons was relaxed without spin, and then tested for a lower magnetic state in r²SCAN, but not in the hybrids. \"HSE06, relaxed\" is no single point, but has each structure converged again in HSE06. At each charge DFT relaxed starting structures about the site. Where a first round of those gave a form of the wanted sort, with an even number of electrons, a learned potential proposed more. The lowest form of that sort was taken, which needn't be the lowest in the cell. Where hops were searched, it then settled, step by step, into any lower minimum that it reaches with its charge kept, either over less than 0.2 eV or, if that minimum is no hop away, by a way no higher than its lowest hop. The film wasn't annealed about it. The two added O stay bonded: as a molecule at 0, a superoxide at −1 and a peroxide at −2. Unlike other even forms, the molecule was relaxed with spin, as a triplet, and has to keep at least 1.4 of its spin of 2 on its own atoms. Two separate added O may lie lower, and so may the charge −4, as two oxide ions. The first starts lay within about 3.5 Å of the chosen O, and were followed wherever they relaxed to. No dispersion correction was added, which would lower a molecule's energy in the film. Its turning and rattling are treated as harmonic vibrations, which is crude in a wide void. A hop moves the defect by over 1.5 Å, or changes which anions are bonded to each other. It keeps its charge all the way, and in r²SCAN has a barrier back of at least 0.15 eV. Ways on which the charge leaves for a band weren't aimed at, and don't count. A hop may only cross the void that it's in, and leaving that can take several times as much, so the lowest doesn't show how mobile it is. It starts beside its cell's widest void, so the barriers to leaving that are probably higher than those between narrower places. Only the triplet's moves to other voids were aimed at, and at most sites only to those in which the molecule has at least 1.6 of its spin. That shuts out narrow voids, and any where it shares its spin with the film's O. A way counts if it keeps 1.4 at every minimum, though it may have less at a saddle. Splitting, or bonding to the film's O as a singlet, may be easier. A hop's barrier is r²SCAN's highest saddle over the start, with no zero-point energy or correction for images. Where it has several, those within 0.1 eV of that one were tested too, and some lower ones, as where its prefactor is large. Its rate adds the waiting time over any of them that lengthens the wait by a quarter or more in some method. An untested one may still be the slowest. A rate is along that one way, and counts no time in any minimum but the start. A hop's end may fall further. A single hop may be undone, so these aren't the activation energies of diffusion. Climbing-image nudged elastic bands (NEBs) ran towards the likeliest neighbouring minima. A saddle was sought at each hump, and any that converged was relaxed down both sides, until saddles, or NEBs with no hump, joined the two ends, or a few rounds had run. The lowest hops found are given, with each sort of end in turn. Rates are from harmonic transition-state theory with quantum modes and no thermal expansion, times Skodje and Truhlar's tunnelling factor for a parabolic barrier. A prefactor is one saddle's rate divided by exp(−barrier/kT), so it includes the zero-point energy, which the barrier leaves out. Every method's rate has r²SCAN's prefactor, in which any other mode within 15 cm⁻¹ of zero counts as 15. The modes are the whole cell's, at the lower cutoff. Structures and charges are r²SCAN's. A way that was still unjoined after a few rounds of NEBs was dropped, unless those put it under every joined hop, in which case more were run. In, Ga and Zn count as bonded to O, F or N within 2.65, 2.35 and 2.5 Å, and to Cl within 0.35 more. Two anions are bonded within 2.1 Å, or 2.3 with Cl. A metal's count of O leaves out an added O₂. Its bond to O is broken or made if it passes that length by 0.15 Å on both sides.", "film's_making": "The film is modelled by 8 cubic, periodic and stoichiometric cells of 168 atoms, with no surface and no hydrogen of their own. A learned potential cooled each from a melt, at 3 K/ps from 1,900 to 700 K, at no pressure. r²SCAN relaxed the cells to zero pressure, though a cube keeps a shear stress of about 1 GPa, and aged them: it put a vacancy (neutral, and +2) or a proton at each O, or a hydride beside each metal atom, relaxed, undid that and relaxed again, and kept any form that was over 0.04 eV lower with no O–O or metal–metal bond. A wider search can still find lower ones. A sputtered or ALD film isn't made so, and its structure may differ.", "known_errors": "At 14 sites of seven such defects in two compositions, r²SCAN's search was repeated with about twice the starts and paths. Two, of F and Cl in an O's place, found lower starts and hadn't ended. Of the others' 14 lowest barriers, eight stayed within 0.05 eV, and six fell, by 3 to 23%, so a lower hop is often missed. Converged again in cells four times as large, in r²SCAN at the lower cutoff, 13 barriers moved by 0.06 eV (root mean square; 4% of their mean), and one of them by about 20%. Another, which moves 26 atoms, didn't converge there. At the same structures, 94 r²SCAN barriers, none of them O₂'s, differed in VASP by 0.05 eV (root mean square; 4% of their mean), and the oxide ion's by 9%. Against the RPA at the same structures, 131 barriers of F, Cl, N₂ and the oxide ion differed by 8% in r²SCAN, 4% in HSE06, 5% in DD-PBE0 and 14% in HISS (root mean squares, over their mean of 1.3 eV). These defects' prefactors weren't tested, and nor was the harmonic approximation.", "lab_check": "We know of no measured barrier or rate that is surely this defect's, so these values are unchecked.", "cell": {"atoms": "In24 Ga24 Zn24 O96", "side_Å": 12.8, "film's_density_g/cm³": 5.88}, "site": "cell 8, site 78, an O that was chosen beside its cell's widest void", "charges": [{"charge": "0", "start": {"it_is": "a triplet O₂ molecule", "bonds": ["O–O at 1.218 Å"], "its_anions": [{"atom": "O", "its_metals_(and_how_many_O_each_has)": "Zn at 2.25 Å (5 O)", "Bader_charge_e": -0.11, "spin": 0.83}, {"atom": "O", "its_metals_(and_how_many_O_each_has)": "In at 2.52 Å (5 O)", "Bader_charge_e": -0.07, "spin": 0.88}]}, "other_charges'_lowest_forms,_with_electrons_at_the_conduction_edge": {"−1": {"away_Å": 0.1, "over_this_start,_with_that_move_but_no_barrier_eV": {"r²SCAN": -0.7, "HSE06": -0.98, "DD-PBE0": -1.39, "HISS": -1.46, "HSE06, relaxed": -0.99}}, "−2": {"away_Å": 5.9, "over_this_start,_with_that_move_but_no_barrier_eV": {"r²SCAN": -0.94, "HSE06": -1.43, "DD-PBE0": -2.25, "HISS": -2.38, "HSE06, relaxed": -1.48}}}, "search": "12 relaxations at neighbouring places, 9 NEBs and 8 saddles, some of which may be the same", "hops": "None with a converged saddle, and its charge and spin kept all the way, was found within about 3.5 eV, which doesn't show that there is none.", "notes": ["In r²SCAN, HSE06, DD-PBE0, HISS and relaxed HSE06, another charge's lowest form lies under this one, so it may sooner change its charge in a film that has free electrons. Doing so in place may take more."]}], "note_on_the_runs": "A run of rough relaxations has up to four, with the time of all and the steps of the longest.", "run_times": ["rough r²SCAN relaxations of a search, in our DFT code, 3 runs (170 atoms): 1,207 to 1,906 s each on 8 vCPUs (AMD EPYC, Intel Xeon).", "rough r²SCAN bands, with their saddles and descents, in our DFT code, 9 runs (170 atoms): 771 to 16,122 s each on 8 vCPUs (AMD EPYC, Intel Xeon)."]}